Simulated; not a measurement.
{"series": "Pairs of Ti on a site of Zr with a defect on a site of O in monoclinic ZrO2, at the charge +2", "what_changes": "the partner", "about": "These values are gathered from the members' own records, and the series may have further members that aren't given here. A pair of members is compared in the methods that have both. The methods disagree on it if two put it in opposite orders, each by more than any stated margin, and it's otherwise too close to tell if one is within that margin. Signs are counted likewise. A percentage is null where the mean size is within the margin. Agreement between methods doesn't show that they're right.", "quantities": [{"quantity": "the relaxation volume with the Fermi level tied to the conduction band's edge, in Å³", "methods_and_checks": ["Plane-wave PAW DFT, from supercells' stresses, with each method on its own lattice. Against measurements, and as a share of their mean size, HSE06 missed the volumes of 12 dopants in Si, Ge, GaAs and diamond by 20% on average, the pressure shifts of 16 levels in Si, Ge, GaAs and InP by 19%, and the traceless dipoles of 6 defects in Si and diamond by 26%, with every clear sign right. Most of those levels' shifts are largely the band's own. No other host was checked, and so no oxide or nitride."], "members": [{"member": "C on a site of O", "HSE06": -3.8, "DD-r²SCAN": -3.3, "r²SCAN": -3.4}, {"member": "N on a site of O", "HSE06": -3.8, "DD-r²SCAN": -2.6, "r²SCAN": -2.6}, {"member": "a vacancy of O", "HSE06": -5.8, "DD-r²SCAN": -5.6, "r²SCAN": -5.6}], "agreement": {"margin": 0.7, "all methods": {"on_each_member's_sign": {"agree": 3, "disagree": 0}, "on_each_pair's_order": {"agree": 2, "disagree": 0, "too_close_to_tell": 1}}, "DD-r²SCAN against HSE06": {"on_each_member's_sign": {"agree": 3, "disagree": 0}, "on_each_pair's_order": {"agree": 2, "disagree": 0, "too_close_to_tell": 1}, "mean_difference": 0.633, "mean_absolute_difference_as_percent_of_the_mean_size": 14.2, "mean_absolute_difference_in_changes_between_members_as_percent_of_their_mean_size": 50.0}, "r²SCAN against HSE06": {"on_each_member's_sign": {"agree": 3, "disagree": 0}, "on_each_pair's_order": {"agree": 2, "disagree": 0, "too_close_to_tell": 1}, "mean_difference": 0.6, "mean_absolute_difference_as_percent_of_the_mean_size": 13.4, "mean_absolute_difference_in_changes_between_members_as_percent_of_their_mean_size": 50.0}}}]}